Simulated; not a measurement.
{"title": "C dissolved in Ir, between its sites and at its vacancies", "series": ["C in elemental metals, at vacancies", "C in elemental metals, between the sites", "Light impurities in Ir, at vacancies", "Light impurities in Ir, between the sites"], "method": "Plane-wave PAW DFT in VASP 6.6.1, in a neutral periodic cell of the ideal crystal, of fixed size, with no spin–orbit coupling. The supercells have no spin, though PBEsol tested the guest's main structures for a moment. The learned potentials PET-OMat-S 1.0 and PET-MAD-S 1.6 proposed structures and shaped the optimiser's steps, and give none of the values. r²SCAN relaxed them with quicker settings: a coarse 2×2×2 k-mesh, a smearing of 0.2 eV, a cutoff of 400 eV, and softer PAW datasets, some with fewer semicore shells. Those also gave the guest's force constants, by central differences with the host held still. Its final energies are single points at 500 eV, with the recommended or harder datasets, on a 5×5×5 mesh in the coarse mesh's density (Harris's energy), extrapolated from a smearing of 0.1 eV to none. For those each structure was given any symmetry that it had within 0.1 Å, and stretched to those datasets' lattice, which was relaxed at 800 eV. r²SCAN+rVV10, PBEsol and RPBE gave single points at those structures on the coarse mesh, stretched to each one's own lattice (for r²SCAN+rVV10 only to first order, by the pressure), and take r²SCAN's correction for the mesh and its force constants. Each relaxed its own gases and elements.", "search": "Each potential relaxed the guest from starts all over the crystal and within 2.8 Å of each vacancy, and shook the lowest forms. r²SCAN screened the unlike low ones by single points, and relaxed the likeliest. A lower form can be missed, and the guest meets no other defect or guest. Twenty random cases were searched again, harder and from another seed but with the same potentials. They gave no lower interstitial, and one trap that was 0.04 eV lower. ", "definitions": "A solution energy is that of putting one guest atom in the crystal, in the lowest form found, and is positive where that costs energy. It's static unless it has the zero-point energies, of the guest and the gas alone. At a vacancy the guest may take the empty site or lie beside it, and the removed atom joins the host. A binding energy is that gained when an interstitial guest meets a vacancy that is already there. A solubility is the guests per host atom in equilibrium with 1 bar of each named gas, for an ideal gas and guests that don't meet. Above about −2 it only says how far the guest's activity must fall for the solution to be dilute, and any compound that the guest forms with the host would cap it. Values at a temperature count the guest's own harmonic vibrations and its equivalent places, but not the host's vibrations, expansion, melting or changes of phase, which can be worth a decade or two. A relaxation volume is the defect's swelling of the crystal at a fixed shape: the rise in the cell's pressure times its volume, over the bulk modulus for an even scaling of the perfect crystal. A free crystal's can differ much where the crystal is anisotropic or its atoms shift under pressure, and a small one even in sign. The strain energy is roughly what the even swelling would release, and hasn't been taken off.", "known_errors": "The main method was set against measurements of B, C, N or O in metals, few of which are the metals of chips: 4 heats of solution were off by 35% on average (0.32 eV, at worst 0.76, and 1 too high), and their changes between hosts by 29%, with the right sign in 3 of the 3 large ones; 3 heats of solution under −2 eV were off by 3% on average (0.18 eV, at worst 0.25, and 2 too high), and their changes between hosts by 15%, with the right sign in 2 of the 2 large ones; 3 solubilities were off by 1.6 decades on average (at worst 1.6, and 1 too high). That missed our marks for the heats of solution. Any other quantity here is unchecked. In tests, a still finer mesh moved solution and binding energies by up to 0.07 eV (6%) in eight cases, harder datasets at 600 eV by up to 0.04 eV (1%) in six, and a self-consistent density moved five solution energies by up to 0.03 eV (1%). Seventeen metals' vacancies were within 3% of a second program's. The fine mesh's own correction can be 0.6 eV (20 to 60%), so the other methods, which borrow it, aren't wholly independent. The cell's size wasn't tested. Relaxation volumes come from the coarse mesh, and were up to 12% off for five interstitials, and probably about 20% for copper's vacancy, though one doubtful test gave 50%.", "host": {"name": "Ir", "structure": "face-centred cubic", "space_group": "Fm-3m (225)", "r²SCAN lattice constants, Å": [3.853, 3.853, 3.853], "r²SCAN bulk modulus, under a uniform stretch with no relaxation, GPa": 378, "supercell": "108 sites, about 12 Å or more from their images"}, "forms": {"as an interstitial": {"solution energy, eV": {"from diamond": {"static": {"r²SCAN": 2.76, "r²SCAN+rVV10": 2.82, "PBEsol": 2.73, "RPBE": 2.46}}, "from CH₄, leaving H₂": {"static": {"r²SCAN": 4.11, "r²SCAN+rVV10": 4.04, "PBEsol": 4.02, "RPBE": 3.91}, "with zero-point energies": {"r²SCAN": 3.55, "r²SCAN+rVV10": 3.48, "PBEsol": 3.48, "RPBE": 3.37}}}, "agreement": "r²SCAN, r²SCAN+rVV10, PBEsol and RPBE put the static solution energy from diamond from 2.46 to 2.82 eV, a spread of 13% of r²SCAN's value.", "log₁₀ of the solubility in this form": {"under CH₄ and H₂": {"100 °C": {"r²SCAN": -44.9, "r²SCAN+rVV10": -44.0, "PBEsol": -44.0, "RPBE": -42.5}, "400 °C": {"r²SCAN": -22.6, "r²SCAN+rVV10": -22.1, "PBEsol": -22.1, "RPBE": -21.3}, "800 °C": {"r²SCAN": -12.0, "r²SCAN+rVV10": -11.7, "PBEsol": -11.7, "RPBE": -11.2}}}, "r²SCAN's lowest form": {"form": "The guest lies 1.93 Å from the nearest site, which is one of Ir.", "guest's nearest atoms' distances, Å": {"Ir": [2.03, 2.03, 2.03, 2.03, 2.03, 2.03]}, "guest's Bader charge, e": -0.61, "guest's Bader volume, Å³": 6.2, "quanta of the guest's vibrations, meV": [74, 74, 74], "relaxation volume, Å³": 8.9, "strain energy of the fixed cell, eV": 0.06, "atoms around the guest (x y z from it, Å)": "Ir 0.00 0.00 -2.03; Ir 0.00 0.00 2.03; Ir -2.03 0.00 0.00; Ir 2.03 0.00 0.00; Ir 0.00 -2.03 0.00; Ir 0.00 2.03 0.00; Ir -1.95 -1.95 -1.95; Ir -1.95 1.95 -1.95; Ir 1.95 -1.95 -1.95; Ir 1.95 1.95 -1.95; Ir -1.95 -1.95 1.95; Ir -1.95 1.95 1.95; Ir 1.95 -1.95 1.95; Ir 1.95 1.95 1.95"}}, "at a vacancy": {"lone vacancy's formation energy, eV": {"r²SCAN": 1.64, "r²SCAN+rVV10": 1.8, "PBEsol": 1.82, "RPBE": 1.46}, "solution energy, with the making of the vacancy, eV": {"from diamond": {"static": {"r²SCAN": 3.27, "r²SCAN+rVV10": 3.46, "PBEsol": 3.41, "RPBE": 2.93}}, "from CH₄, leaving H₂": {"static": {"r²SCAN": 4.62, "r²SCAN+rVV10": 4.68, "PBEsol": 4.7, "RPBE": 4.37}, "with zero-point energies": {"r²SCAN": 4.06, "r²SCAN+rVV10": 4.12, "PBEsol": 4.16, "RPBE": 3.84}}}, "binding energy, eV": {"static": {"r²SCAN": 1.13, "r²SCAN+rVV10": 1.16, "PBEsol": 1.14, "RPBE": 0.99}, "with zero-point energies": {"r²SCAN": 1.13, "r²SCAN+rVV10": 1.16, "PBEsol": 1.14, "RPBE": 0.99}}, "agreement": "r²SCAN, r²SCAN+rVV10, PBEsol and RPBE put the static binding energy from 0.99 to 1.16 eV, a spread of 15% of r²SCAN's value.", "log₁₀ of the vacancies per host atom that would trap half of the guests": {"100 °C": {"r²SCAN": -16.0, "r²SCAN+rVV10": -16.5, "PBEsol": -16.2, "RPBE": -14.2}, "400 °C": {"r²SCAN": -9.2, "r²SCAN+rVV10": -9.5, "PBEsol": -9.4, "RPBE": -8.2}, "800 °C": {"r²SCAN": -6.1, "r²SCAN+rVV10": -6.2, "PBEsol": -6.2, "RPBE": -5.5}}, "log₁₀ of the solubility in this form, with vacancies in equilibrium": {"under CH₄ and H₂": {"100 °C": {"r²SCAN": -51.0, "r²SCAN+rVV10": -51.8, "PBEsol": -52.4, "RPBE": -48.0}, "400 °C": {"r²SCAN": -25.6, "r²SCAN+rVV10": -26.1, "PBEsol": -26.4, "RPBE": -24.0}, "800 °C": {"r²SCAN": -13.6, "r²SCAN+rVV10": -13.9, "PBEsol": -14.1, "RPBE": -12.6}}}, "in r²SCAN": {"form": "The guest lies 1.83 Å from the nearest site, which is one of Ir. Site with no atom of its own within 0.7 Å: Ir (1.8 Å from the guest).", "guest's nearest atoms' distances, Å": {"Ir": [2.0, 2.0, 2.0, 2.0, 2.08]}, "guest's Bader charge, e": -0.54, "guest's Bader volume, Å³": 7.7, "quanta of the guest's vibrations, meV": [53, 85, 85], "relaxation volume, Å³": 2.3, "strain energy of the fixed cell, eV": 0.0, "atoms around the guest (x y z from it, Å)": "Ir -0.05 -2.00 0.00; Ir -0.05 2.00 0.00; Ir -0.05 0.00 -2.00; Ir -0.05 0.00 2.00; Ir -2.08 0.00 0.00; Ir 1.87 -1.93 -1.93; Ir 1.87 1.93 -1.93; Ir 1.87 -1.93 1.93; Ir 1.87 1.93 1.93; Ir -2.04 -1.95 -1.95; Ir -2.04 1.95 -1.95; Ir -2.04 -1.95 1.95; Ir -2.04 1.95 1.95"}}}, "run_times": ["a perfect crystal, relaxed in r²SCAN in VASP, 4 runs (1 to 2 atoms): 59 to 123 s each on 32 vCPUs (AMD EPYC, Intel Xeon).", "a perfect crystal, relaxed in PBEsol in VASP, 3 runs (1 to 2 atoms): 42 to 49 s each on 32 vCPUs (AMD EPYC).", "a perfect crystal, relaxed in RPBE in VASP, 3 runs (1 to 2 atoms): 35 to 57 s each on 32 vCPUs (AMD EPYC, Intel Xeon).", "a perfect crystal, relaxed in r²SCAN+rVV10 in VASP, 3 runs (1 to 2 atoms): 68 to 92 s each on 32 vCPUs (AMD EPYC).", "a reference gas, relaxed in r²SCAN in VASP, with its vibrations, 2 runs (2 to 5 atoms): 197 to 443 s each on 16 vCPUs (AMD EPYC).", "a reference gas, relaxed in PBEsol in VASP, with its vibrations, 2 runs (2 to 5 atoms): 195 to 223 s each on 16 vCPUs (AMD EPYC).", "a reference gas, relaxed in RPBE in VASP, with its vibrations, 2 runs (2 to 5 atoms): 90 to 269 s each on 16 vCPUs (AMD EPYC, Intel Xeon).", "a reference gas, relaxed in r²SCAN+rVV10 in VASP, with its vibrations, 2 runs (2 to 5 atoms): 550 to 2,214 s each on 16 vCPUs (AMD EPYC).", "single points in r²SCAN and r²SCAN+rVV10 in VASP, with Bader charges by critic2, and r²SCAN's levels on the fine mesh, 5 runs (107 to 109 atoms): 2,092 to 3,486 s each on 32 vCPUs (AMD EPYC, Intel Xeon).", "a PBEsol single point in VASP, on the coarse mesh, 5 runs (107 to 109 atoms): 604 to 900 s each on 16 vCPUs (AMD EPYC, Intel Xeon).", "a RPBE single point in VASP, on the coarse mesh, 5 runs (107 to 109 atoms): 758 to 1,190 s each on 16 vCPUs (AMD EPYC, Intel Xeon).", "a search for forms and paths with the learned potential PET-OMat-S 1.0, which only proposes structures (109 atoms): 593 s on 8 vCPUs (AMD EPYC).", "a search for forms and paths with the learned potential PET-MAD-S 1.6, which only proposes structures (109 atoms): 1,269 s on 8 vCPUs (AMD EPYC).", "the choice of the next runs, with any further paths from the learned potential PET-OMat-S 1.0, 3 runs: 2 s each on 4 vCPUs (AMD EPYC).", "a r²SCAN single point in VASP, to screen a proposed structure, 8 runs (108 to 109 atoms): 833 to 1,469 s each on 16 vCPUs (AMD EPYC, Intel Xeon).", "a r²SCAN relaxation in VASP, with the guest's force constants, 2 runs (108 to 109 atoms): 2,501 to 3,397 s each on 32 vCPUs (AMD EPYC).", "a r²SCAN search for a saddle in VASP, with the guest's force constants and a descent to its ends (109 atoms): 5,287 s on 32 vCPUs (Intel Xeon).", "PBEsol single points in VASP, with and without spin, 3 runs (108 to 109 atoms): 1,887 to 2,805 s each on 16 vCPUs (AMD EPYC).", "a search for single sites' forms with the learned potential PET-MAD-S 1.6, which only proposes structures (107 atoms): 290 s on 4 vCPUs (AMD EPYC).", "a search for single sites' forms with the learned potential PET-OMat-S 1.0, which only proposes structures (107 atoms): 127 s on 4 vCPUs (AMD EPYC).", "a r²SCAN relaxation in VASP (107 atoms): 1,349 s on 32 vCPUs (AMD EPYC).", "a search for the guest's forms at a vacancy with the learned potential PET-OMat-S 1.0, which only proposes structures (108 atoms): 153 s on 8 vCPUs (AMD EPYC).", "a search for the guest's forms at a vacancy with the learned potential PET-MAD-S 1.6, which only proposes structures (108 atoms): 339 s on 8 vCPUs (AMD EPYC)."]}